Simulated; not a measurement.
{"formula": "Co4GaS8", "space_group": "F-43m", "property": "Bader charges", "method": {"name": "r²SCAN, with Bader's analysis of the density", "program": "our DFT code", "known_error": "In our tests on over 100 crystals, our DFT code's and VASP's mean charges of an element differed by 0.01 e in the median, and by about 0.3 e at most, in perchlorates, where our DFT code's match a calculation with all the electrons."}, "notes": ["Sites are numbered by element in the order of the structure's list, and are given only where an element's atoms differ by 0.05 e or more.", "A Bader charge is not an oxidation state: in a salt it's usually smaller, and in an alloy it also counts how the atoms share the space.", "Our own script averages the atoms' charges, and gives any maximum of the density on a bond between two like atoms of a non-metal or metalloid to those atoms.", "Electrons between the atoms, as in an electride, count as an atom's unless the density has a maximum there."], "caution": "The crystal's structure or ground state is in some doubt; see the notes after the results.", "structure": {"cell": {"a": 9.529}, "sites": [["Co", "16e", 0.3793, 0.3793, 0.3793], ["Ga", "4a", 0, 0, 0], ["S", "16e", 0.1383, 0.1383, 0.1383], ["S", "16e", 0.6109, 0.6109, 0.6109]], "relaxed_in": "r²SCAN", "starting_structure": "a guess, made by putting other elements into a structure that a learned potential had relaxed, and scaling its cell"}, "values": {"mean_charges_e": {"Co": 0.8, "Ga": 1.27, "S": -0.56}, "charges_of_unlike_sites_e": {"S1": -0.69, "S2": -0.43}, "mean_basin_volumes_Å3": {"Co": 9.1, "Ga": 13.0, "S": 20.8}}, "ground_state": {"method": "r²SCAN", "program": "our DFT code", "energy_above_hull_meV_per_atom": 42, "magnetic_order": "ferromagnetic", "kind_of_order_is_decided_in_this_method": false}, "notes_on_the_results": {"notes": ["The remaining notes are on the crystal's structure and ground state.", "The magnetic order is undecided, since the lowest states are too close to rank with confidence. DFT often gives a metal weak moments that the real one lacks, so this one's may not be real.", "The ground state's Fermi level lies less than 0.1 eV below a gap of about 0.8 eV, with 1 hole between them for every 13 atoms."]}, "run_times": {"this_property": ["Our DFT code, r²SCAN single point with Bader charges (13 atoms, 432 k-points, spin-polarised): 75 s on 4 vCPUs (AMD EPYC)."]}}